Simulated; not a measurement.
{"formula": "Li4B9S9", "space_group": "P-1", "property": "band gap", "method": {"name": "HSE06, without phonons or spin–orbit coupling, but for the values that name the coupling", "program": "dft", "known_error": "In our tests on 150 semiconductors to which it gave 1 to 4 eV, HSE06 missed the measured gap by 0.3 eV on average, and was up to about 1 eV too narrow in ionic ones."}, "notes": ["HSE06's band edges were sought on its k-mesh, at points where the ground state's bands lie at or near their edges, and where its own levels pointed to a narrower gap. So a place that symmetry doesn't fix is usually taken from those bands, and is only rough.", "Coordinates of k are in the reciprocal axes of the conventional cell."], "caution": "The crystal's structure or ground state is in some doubt; see the notes after the results.", "structure": {"cell": {"a": 9.434, "b": 8.824, "c": 9.366, "alpha": 89.88, "beta": 96.38, "gamma": 93.77}, "sites": [["Li", "2i", 0.2154, 0.3455, 0.3638], ["Li", "2i", 0.1145, 0.7041, 0.3925], ["Li", "2i", 0.1453, 0.4581, 0.9234], ["Li", "2i", 0.4901, 0.3852, 0.6358], ["B", "2i", 0.2341, 0.6658, 0.1448], ["B", "2i", 0.2274, 0.1715, 0.674], ["B", "2i", 0.3528, 0.949, 0.0829], ["B", "2i", 0.3518, 0.0973, 0.9508], ["B", "2i", 0.3665, 0.903, 0.8996], ["B", "2i", 0.3708, 0.6991, 0.6738], ["B", "2i", 0.4531, 0.1245, 0.1218], ["B", "2i", 0.472, 0.8148, 0.038], ["B", "2i", 0.4705, 0.0512, 0.8262], ["S", "2i", 0.1057, 0.5131, 0.1815], ["S", "2i", 0.0956, 0.2057, 0.5311], ["S", "2i", 0.1923, 0.8621, 0.1592], ["S", "2i", 0.194, 0.1913, 0.8644], ["S", "2i", 0.2391, 0.7802, 0.7748], ["S", "2i", 0.3179, 0.5772, 0.5212], ["S", "2i", 0.4084, 0.6193, 0.0914], ["S", "2i", 0.4061, 0.1115, 0.6403], ["S", "2i", 0.439, 0.2597, 0.27]], "relaxed_in": "r²SCAN", "starting_structure": "a guess, made by putting other elements into another crystal's structure, and relaxing or resizing it with learned potentials"}, "values": {"band_gap_eV": 3.66, "gap_type": "indirect, but nearly direct", "valence_top_at": "zone-boundary point k = (0, 0.5, 0)", "conduction_bottom_at": "near k = (0, 0.32, −0.12)", "least_direct_gap_eV": 3.68, "least_direct_gap_at": "zone-boundary point k = (0, 0.5, 0)", "band_gap_with_spin_orbit_eV": 3.66}, "ground_state": {"method": "r²SCAN", "program": "dft", "energy_above_hull_meV_per_atom": 0, "band_gap_eV": 3.01, "magnetic_order": "none"}, "notes_on_the_results": {"notes": ["At their nearest, the two edges' k-points lie 0.15 Å⁻¹ apart.", "Spin–orbit coupling doesn't change the gap in r²SCAN on this structure, and so is taken not to change HSE06's.", "The remaining notes are on the crystal's structure and ground state.", "The crystal's relaxation moved far from the starting structure."]}, "run_times": {"this_property": ["HSE06 single point with band energies (44 atoms, 8 k-points, bands at 5 k-points): 56 s on 32 vCPUs (Intel Xeon).", "r²SCAN+SOC single point with band energies (44 atoms, 16 k-points, with a search for the band edges over many further k-points): 23 s on 16 vCPUs (AMD EPYC).", "Together these used 36 vCPU-minutes.", "Of these, the runs added for a study of the band edges with spin–orbit coupling (methods run: r²SCAN+SOC) used 6.1 vCPU-minutes.", "A calculation may also rest on runs that weren't added for it."]}}